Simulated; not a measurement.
{"property": "segregation of a dopant, solute or vacancy to a planar fault", "host": "GaAs", "host_structure": "zinc-blende", "fault": "extrinsic stacking fault on (1 1 1)", "guest": "Cd on a site of Ga, at a charge of −1", "series": ["Guests on sites of Ga at the extrinsic stacking fault on (1 1 1) in zinc-blende GaAs"], "definition": "A segregation energy is that of the cell with the guest at a site, less that with it at the reference, 11.1 Å from the fault's middle. A negative one means that the fault binds the guest. The cell has a uniform background of opposite charge, and no free carriers. The record is for this charge alone, which needn't be the stable one. The fault is polar: in r²SCAN an electron's potential energy steps by +0.003 eV across it, as the height rises towards the cation face. So a negative guest lies 0.003 eV higher anywhere above the fault, until free carriers screen the step. Its energies are shifted to count from the crystal on the other side, with the repeated cell's own field taken out. Every method takes r²SCAN's step, so they agree more than they otherwise would. ", "method": "r²SCAN in VASP 6.6.1, with plane waves and PAW, in a fixed periodic cell of 168 sites, in which the faults lie 23 Å apart and the guest 13.9 Å from its images. The learned potential PET-MAD, which knows no charge, relaxed 24 starts, with the guest or its neighbours pushed off each site. r²SCAN relaxed every atom, from each ideal site, shaken and without symmetry. It took the PAW files As, Ga and Cd, and our own optimiser moved the atoms. Any Bader charges are critic2's, on VASP's grid, and any moments are within the PAW spheres. The plane waves had a cutoff of 350 eV, with Gaussian smearing of 0.01 eV, and energies are taken to zero width. The k-mesh was 2×2×1, shifted off Γ. Each final structure was run with and without spin, unless it had closed shells and a gap of over 0.4 eV, and the lower state kept. HSE06 and PBEsol repeated the main sites as single points on r²SCAN's structures, at 350 and 350 eV. The structures were scaled by 1.002 for PBEsol, which brings the pure host to that functional's own volume. HSE06 began from r²SCAN's spin, at the one k-point (¼, ¼, ¼) and with a coarser grid for the orbitals, and its energies add r²SCAN's change from those to its own mesh and grid. There is no spin–orbit coupling, and no vibration or temperature. Neighbours are listed out to 3.00 Å, or to 1.22 times the nearest one's distance if that is more. The clean fault's and the perfect crystal's values are from smaller cells, with their own meshes and cutoffs. VASP's warning BRMIX is harmless where it comes from starting a charged cell with neutral atoms' densities.", "known_errors": "No segregation energy has been checked against a measurement. Wider or longer cells moved ten guests' energies by 0.003 eV (3%) on average, and at most by 0.019. A search with about three times the starts, and harder shakes, changed one of 32 cases drawn at random by over 0.01 eV: an interstitial H, by 0.08. None of those guests had a lone pair. Any checks and tests that are quoted were made in another program, our DFT code, on like cells. On 33 cases in semiconductors, the two programs' segregation energies differed on average by 0.005 eV (2%) in r²SCAN and 0.004 (2%) in HSE06, and at most by 0.04 of 1.5 eV.", "segregation_energy_on_the_site_nearest_the_fault's_middle_eV": {"r2SCAN": 0.0, "HSE06": 0.001, "PBEsol": 0.006}, "agreement": "Every method is within 0.01 of zero.", "lowest_site_near_the_fault": {"height_ang": -4.52, "segregation_energy_eV": {"r2SCAN": -0.025, "HSE06": -0.024, "PBEsol": -0.017}}, "sites": [{"height_ang": -1.23, "segregation_energy_eV": {"r2SCAN": 0.0, "HSE06": 0.001, "PBEsol": 0.006}, "r2SCAN": {"without_the_guest": {"stacking": "cubic", "neighbours_ang": "4 As at 2.456"}, "neighbours_ang": "2 As at 2.579, 2 As at 2.583", "move_off_the_site_ang": 0.01, "bader_charge_e": 0.5, "gap_on_a_mesh_that_misses_the_band_edges_eV": 1.6}}, {"height_ang": 2.05, "segregation_energy_eV": {"r2SCAN": -0.021, "HSE06": -0.02, "PBEsol": -0.013}, "r2SCAN": {"without_the_guest": {"stacking": "hexagonal", "neighbours_ang": "3 As at 2.458, 1 As at 2.470"}, "neighbours_ang": "3 As at 2.580, 1 As at 2.589", "move_off_the_site_ang": 0.02, "bader_charge_e": 0.5, "gap_on_a_mesh_that_misses_the_band_edges_eV": 1.6}}, {"height_ang": -4.52, "segregation_energy_eV": {"r2SCAN": -0.025, "HSE06": -0.024, "PBEsol": -0.017}, "r2SCAN": {"without_the_guest": {"stacking": "hexagonal", "neighbours_ang": "3 As at 2.458, 1 As at 2.469"}, "neighbours_ang": "1 As at 2.578, 3 As at 2.584", "move_off_the_site_ang": 0.02, "bader_charge_e": 0.5, "gap_on_a_mesh_that_misses_the_band_edges_eV": 1.62}}, {"height_ang": 5.34, "segregation_energy_eV": {"r2SCAN": -0.004}, "r2SCAN": {"without_the_guest": {"stacking": "cubic", "neighbours_ang": "4 As at 2.457"}, "neighbours_ang": "4 As at 2.583", "move_off_the_site_ang": 0.0, "bader_charge_e": 0.5, "gap_on_a_mesh_that_misses_the_band_edges_eV": 1.62}}, {"height_ang": 8.61, "segregation_energy_eV": {"r2SCAN": 0.005}, "r2SCAN": {"without_the_guest": {"stacking": "cubic", "neighbours_ang": "4 As at 2.456"}, "neighbours_ang": "3 As at 2.576, 1 As at 2.581", "move_off_the_site_ang": 0.01, "bader_charge_e": 0.5, "gap_on_a_mesh_that_misses_the_band_edges_eV": 1.65}}, {"height_ang": -11.07, "role": "the reference", "stands_at_eV": 0.0, "r2SCAN": {"without_the_guest": {"stacking": "cubic", "neighbours_ang": "4 As at 2.456"}, "neighbours_ang": "4 As at 2.578", "move_off_the_site_ang": 0.01, "bader_charge_e": 0.5, "gap_on_a_mesh_that_misses_the_band_edges_eV": 1.67}}], "clean_fault_r2SCAN": {"energy_mJ_per_m2": 49.5, "expansion_along_the_normal_ang": 0.04, "volume_for_each_site_ang3": 22.85}, "perfect_crystal_r2SCAN": {"space_group": "F-43m (216)", "unstrained_cell_to_which_the_indices_refer": {"a_ang": 5.672, "b_ang": 5.672, "c_ang": 5.672, "alpha": 90.0, "beta": 90.0, "gamma": 90.0}, "bulk_modulus_at_fixed_shape_and_sites_GPa": 74, "unstrained_gap_on_its_own_denser_mesh_eV": 0.98}, "structures_r2SCAN": {"about": "The atoms are those nearest the guest, in Å from it, with z along the fault's normal.", "cell_ang": [[12.032, -6.947, 0.0], [0.0, 13.893, 0.0], [0.0, 0.0, 22.962]], "at_a_height_of_-1.23_ang": ["Cd 0.000 0.000 0.000", "As 0.002 0.001 2.577", "As -2.108 -1.218 -0.857", "As 0.003 2.436 -0.857", "As 2.112 -1.217 -0.857", "Ga -4.030 -0.027 -0.011", "Ga -2.037 -3.479 -0.011", "Ga -1.991 3.505 -0.011", "Ga 1.995 3.504 -0.011", "Ga 2.042 -3.478 -0.012", "Ga 4.034 -0.027 -0.011", "Ga -2.029 -1.176 -3.284", "Ga 0.005 2.348 -3.284", "Ga -1.993 1.152 3.317", "Ga 0.002 -2.303 3.317", "Ga 2.039 -1.175 -3.284", "Ga 1.997 1.152 3.317", "As 0.005 -0.001 -4.072"], "at_the_reference": ["Cd 0.000 0.000 0.000", "As 2.102 1.212 -0.867", "As 0.002 -2.427 -0.867", "As -2.102 1.213 -0.868", "As 0.003 -0.002 2.579", "Ga -1.994 -1.154 3.301", "Ga 0.003 2.305 3.301", "Ga 2.000 -1.154 3.301", "Ga -4.029 0.027 -0.027", "Ga -2.037 3.476 -0.027", "Ga 2.040 3.476 -0.027", "Ga -1.990 -3.504 -0.027", "Ga 1.992 -3.504 -0.027", "Ga 4.032 0.027 -0.027", "Ga 2.039 1.177 -3.282", "Ga 0.001 -2.353 -3.282", "Ga -2.037 1.177 -3.283"]}, "run_times": ["r²SCAN relaxation of the perfect crystal, in VASP (2 atoms): 119 s on 16 vCPUs (AMD EPYC).", "r²SCAN relaxation of a fault, with single points of it and of the perfect crystal, in VASP, 2 runs (14 to 32 atoms): 444 to 1,032 s each on 32 vCPUs (AMD EPYC).", "a search of a guest's sites and forms on the learned potential PET-MAD (168 atoms): 84 s on 16 vCPUs (AMD EPYC).", "r²SCAN runs of the wide cell without a guest, in VASP, 2 runs (168 atoms): 425 to 2,397 s each on 32 vCPUs (AMD EPYC).", "r²SCAN relaxation and single point of a guest at one site, in VASP, 6 runs (168 atoms): 1,192 to 2,286 s each on 32 vCPUs (AMD EPYC).", "HSE06 single points on r²SCAN's structures, in VASP, 4 runs (168 atoms): 1,632 to 2,211 s each on 32 vCPUs (AMD EPYC, Intel Xeon).", "PBEsol search for the perfect crystal's volume, in VASP (2 atoms): 22 s on 16 vCPUs (Intel Xeon).", "PBEsol single points on r²SCAN's structures, in VASP, 4 runs (168 atoms): 171 to 321 s each on 32 vCPUs (AMD EPYC)."]}